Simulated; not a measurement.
{"formula": "Rb3KCaCl6", "space_group": "R-3c", "property": "orbital make-up of the electronic states", "method": {"name": "r²SCAN+rVV10, with Löwdin's projections of the states", "program": "our DFT code", "known_error": "In our tests on 61 crystals, our DFT code and VASP agreed within 0.05 eV on a centre and 1 point on a share nine times in ten, but another choice of orbitals often changes a share by 10 to 60% of itself, and typically moves a centre by 0.1 eV, or by 0.3 for an early metal's d and 0.7 for a metal's p."}, "notes": ["Our DFT code projects the states on free atoms' orbitals, made orthogonal by Löwdin's method, and our own script averages over energy, so counts and shares are approximate.", "A shell's centre is the mean energy of the middle 80% of its filled states, over all its element's atoms, and its marks are the means around their 10% and 90% points. Its count includes its share of the bonds, so a formally empty shell has one too.", "Energies are from the valence-band top, and states are counted down to −17 eV. A shell may have gaps between its marks, so its centre is a mean and needn't be a level. Weight in a distant band can pull a mark far out, and the centre too.", "The shares of the highest filled and the lowest empty state are means over any states that are degenerate with them. Those within 0.3 eV can differ, since a flatter band nearby can outweigh that state.", "The empty d shell of Ca is projected on for the shares, and not for the counts.", "The d shell of Ca is wide enough to take in part of the neighbours' states, so its weight in the filled states can be too high.", "These states are calculated without spin–orbit coupling, which would split Rb 4p.", "The remaining notes are on the crystal's structure and ground state.", "The gap of a halide in r²SCAN+rVV10 is typically 25 to 35% too narrow, by our tests."], "caution": "Some of these results are doubtful; see the notes after them.", "structure": {"cell": {"a": 12.491, "c": 15.159}, "sites": [["Rb", "18e", 0.3742, 0, 0.25], ["K", "6a", 0, 0, 0.25], ["Ca", "6b", 0, 0, 0], ["Cl", "36f", 0.0271, 0.1877, 0.3942]], "relaxed_in": "r²SCAN+rVV10", "starting_structure": "a guess, made by putting other elements into another crystal's structure, and relaxing or resizing it with learned potentials"}, "values": {"filled_shells": {"Rb 4p": {"electrons_per_atom": 6.0, "centre_eV": -8.23, "lower_mark_eV": -8.3, "upper_mark_eV": -8.2}, "K 3p": {"electrons_per_atom": 6.0, "centre_eV": -11.04, "lower_mark_eV": -11.1, "upper_mark_eV": -11.0}, "Cl 3p": {"electrons_per_atom": 5.8, "centre_eV": -0.67, "lower_mark_eV": -1.3, "upper_mark_eV": -0.1}}, "shares_within_0.3_eV_of_the_valence_band_top_percent": {"Cl 3p": 98, "the rest": 1}, "shares_within_0.3_eV_of_the_conduction_band_bottom_percent": {"Cl 3p": 2, "Ca 3d": 1, "the rest": 97}, "shares_of_the_highest_filled_state_percent": {"Cl 3p": 99, "the rest": 1}, "shares_of_the_lowest_empty_state_percent": {"Ca 3d": 1, "the rest": 99}}, "ground_state": {"method": "r²SCAN+rVV10", "program": "our DFT code", "energy_above_hull_meV_per_atom": 0, "magnetic_order": "none"}, "notes_on_the_results": {"notes": ["The highest energy at which Rb 4p holds most of the states is −8.13 eV, and the next band begins 6.35 eV above that. The highest energy at which K 3p holds most of the states is −10.93 eV, and the next band begins 2.60 eV above that.", "The rest of the states lies in shells that aren't named, such as most elements' outer s, or in no orbital, as between the atoms. At the conduction-band bottom it is so large that the named shells are a poor description. Most metals' empty p shells aren't projected on, so their neighbours' counts and shares take in part of that weight."]}, "run_times": {"this_property": ["Our DFT code, r²SCAN+rVV10 single point with density of states, 2 runs (22 atoms, 3×3×3 k-mesh, 7×7×7 k-mesh for the density of states): 19 to 42 s each on 16 vCPUs.", "Of these, the runs added for the analysis of the shells (methods run: r²SCAN+rVV10) used 5.1 vCPU-minutes.", "Of these, the runs added for the analysis of the band edges (methods run: r²SCAN+rVV10) used 11 vCPU-minutes.", "A calculation may also rest on runs that weren't added for it."]}}